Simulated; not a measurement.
{"series": "The slip by 1/2[1 -1 0] on (1 1 0) in rock-salt crystals", "what_changes": "the crystal", "about": "These values are gathered from the members' own records, and the series may have further members that aren't given here. A pair of members is compared in the methods that have both. The methods disagree on it if two put it in opposite orders, each by more than any stated margin, and it's otherwise too close to tell if one is within that margin. Signs are counted likewise. A percentage is null where the mean size is within the margin. Agreement between methods doesn't show that they're right.", "quantities": [{"quantity": "the highest energy on the straight path, in mJ/m²", "methods_and_checks": ["r²SCAN relaxed a member in our DFT code, with plane waves and PAW, and any other functional is a single point on that structure, scaled to its own volume but for HSE06 and TASK. The energy of slip hasn't been checked against measurements."], "members": [{"member": "MgO", "r2SCAN": 1108.0, "HSE06": 1062.0, "PBEsol": 1055.0, "LDA": 1167.0}, {"member": "ScN", "r2SCAN": 1559.0, "HSE06": 1570.0, "PBEsol": 1622.0, "LDA": 1749.0}, {"member": "TiC", "r2SCAN": 2409.0, "PBEsol": 2627.0, "RPBE": 2182.0, "LDA": 2760.0}, {"member": "TiN", "r2SCAN": 1446.0, "PBEsol": 1549.0, "RPBE": 1191.0, "LDA": 1667.0}, {"member": "ZrC", "r2SCAN": 2116.0, "PBEsol": 2319.0, "RPBE": 1962.0, "LDA": 2409.0, "r2SCAN in VASP": 2116.0}, {"member": "ZrN", "r2SCAN": 1407.0, "PBEsol": 1522.0, "RPBE": 1218.0, "LDA": 1614.0}, {"member": "NbC", "r2SCAN": 1477.0, "PBEsol": 1708.0, "RPBE": 1377.0, "LDA": 1772.0}, {"member": "HfC", "r2SCAN": 2322.0, "PBEsol": 2503.0, "RPBE": 2121.0, "LDA": 2606.0}, {"member": "HfN", "r2SCAN": 1368.0, "PBEsol": 1465.0, "RPBE": 1153.0, "LDA": 1570.0}, {"member": "TaC", "r2SCAN": 1594.0, "PBEsol": 1799.0, "RPBE": 1478.0, "LDA": 1855.0}, {"member": "PbS", "note": "Bonds far from the fault changed by up to 0.13 Å (4%), so the crystal is soft or unstable, and the energy depends on the cell's height.", "r2SCAN": 364.0, "HSE06": 310.0, "PBEsol": 430.0, "LDA": 499.0}, {"member": "PbSe", "note": "Bonds far from the fault changed by up to 0.10 Å (3%), so the crystal is soft or unstable, and the energy depends on the cell's height.", "r2SCAN": 355.0, "HSE06": 315.0, "PBEsol": 403.0, "LDA": 460.0}, {"member": "PbTe", "note": "Bonds far from the fault changed by up to 0.11 Å (3%), so the crystal is soft or unstable, and the energy depends on the cell's height.", "r2SCAN": 319.0, "HSE06": 292.0, "PBEsol": 386.0, "LDA": 440.0, "r2SCAN in VASP": 322.0}], "agreement": {"margin": 5.0, "all methods": {"on_each_member's_sign": {"agree": 13, "disagree": 0}, "on_each_pair's_order": {"agree": 75, "disagree": 2, "too_close_to_tell": 1}}, "PBEsol against r2SCAN": {"on_each_member's_sign": {"agree": 13, "disagree": 0}, "on_each_pair's_order": {"agree": 77, "disagree": 1}, "mean_difference": 119.0, "mean_absolute_difference_as_percent_of_the_mean_size": 9.2, "mean_absolute_difference_in_changes_between_members_as_percent_of_their_mean_size": 12.1}, "LDA against r2SCAN": {"on_each_member's_sign": {"agree": 13, "disagree": 0}, "on_each_pair's_order": {"agree": 77, "disagree": 1}, "mean_difference": 210.0, "mean_absolute_difference_as_percent_of_the_mean_size": 15.3, "mean_absolute_difference_in_changes_between_members_as_percent_of_their_mean_size": 12.8}, "RPBE against r2SCAN": {"on_each_member's_sign": {"agree": 8, "disagree": 0}, "on_each_pair's_order": {"agree": 27, "disagree": 1}, "mean_difference": -182.0, "mean_absolute_difference_as_percent_of_the_mean_size": 10.3, "mean_absolute_difference_in_changes_between_members_as_percent_of_their_mean_size": 13.1}, "HSE06 against r2SCAN": {"on_each_member's_sign": {"agree": 5, "disagree": 0}, "on_each_pair's_order": {"agree": 9, "disagree": 0, "too_close_to_tell": 1}, "mean_difference": -31.2, "mean_absolute_difference_as_percent_of_the_mean_size": 4.8, "mean_absolute_difference_in_changes_between_members_as_percent_of_their_mean_size": 4.6}, "r2SCAN in VASP against r2SCAN": {"on_each_member's_sign": {"agree": 2, "disagree": 0}, "on_each_pair's_order": {"agree": 1, "disagree": 0}, "mean_difference": 1.5, "mean_absolute_difference_as_percent_of_the_mean_size": 0.1, "mean_absolute_difference_in_changes_between_members_as_percent_of_their_mean_size": 0.2}}}]}